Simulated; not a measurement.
{"property": "nucleation of a metal on a surface: a small cluster, flat against heaped", "metal": "Al", "atoms": 5, "substrate": "Ru(0001), with a quarter layer of O in hcp hollows (2×2)", "series": ["Al clusters on Ru(0001), with a quarter layer of O in hcp hollows (2×2), by the number of atoms", "Clusters of 5 atoms on Ru(0001), with a quarter layer of O in hcp hollows (2×2), by the metal", "Clusters of 5 Al atoms, by the substrate"], "slab": "The slab was cut from the bulk crystal, with 4 atomic layers. The lowest 2 are held at the bulk's places. Its cell has 68 atoms.", "method": "Plane-wave PAW DFT, with a dipole correction, a 3×3 k-mesh and 0.15 eV of Gaussian smearing, from which the energies are extrapolated to none. r²SCAN+rVV10 (cutoff 570 eV) chose the structures. RPBE (510 eV) and PBEsol (510 eV) relaxed those again wherever they give a value, with no wider search. All are on r²SCAN+rVV10's lattice. In the DFT code each final energy had a search for lower electronic states with collinear spins, which doesn't try every magnetic order. There is no spin–orbit, zero-point or thermal term, and no vibrations were calculated. The free atom is in each method's lowest state, which needn't be the real atom's.", "search": "The learned potentials PET-MAD-S v1.6.0 and PET-OMat-S v1.0.0 (with D3) and a third one relaxed 470 random, grown and altered starts, and any that split or came within 4.3 Å of its periodic image was dropped. r²SCAN+rVV10 at 450 eV on a 2×2 k-mesh shifted off Γ began to relax 23 of their low structures, and went on with 8, of which 4 had the full settings. A potential also chose some of the relaxations' steps, but every structure here ends on DFT's own forces (at most 0.06 eV/Å, or 0.08 in the other relaxed methods).", "definitions": "A cluster is heaped if an atom sits on top of others, or stands over 1.2 Å above one and clearly further from the slab, so an upright one counts. Any other is called flat, and can be tilted, puckered or even three-dimensional. Either may be a saddle. One under which a bond of the slab has parted counts apart, as reacted. Reactions, alloying and defects weren't searched for. But for their difference, the energies are of the lower of flat and heaped, and a positive binding is a gain.", "known_errors": "This method missed our own marks against measurements. In r²SCAN+rVV10, dimers' binding on metals had a median error of 47% (0.09 eV; always guessing the measured median gives 34%), too strong in 6 of 14, with the right sign in 10 of 11 changes over 0.1 eV. Lone atoms' binding, nearly all on metals, had a median error of 26% (0.53 eV; always guessing the measured median gives 15%), too strong in 21 of 26, with the right sign in 48 of 62 changes over 0.1 eV. Whether the flat cluster of six is the lower gave the observed wetting in 50 of 59 pairs, and wrongly said 'wets' in 9 and 'does not wet' in 0, while guessing that metals alone are wetted gets 50. No nitride, silica or passivated face was among these. A search of twice the effort from another seed, on 25 random pairs of this sort, ended over 0.1 eV lower for 8 of 129 structures and as much higher for 1 (by at most 1.2 eV, or 11% of that one's binding against free atoms). It found 6 forms that the first hadn't, and missed 3. With a denser mesh (and a metal one layer thicker) or a wider sheet, the binding per atom of 12 clusters of four against free atoms moved by at most 0.09 eV (2%). Heaped less flat moved by at most 0.11 eV (10% of its mean size), but for one case whose new search missed the lowest heap, by 2.0 eV.", "doubts": ["Some of these results are doubtful; see the notes after them."], "energies_eV": {"heaped less flat, for the whole cluster (positive if flat is lower)": {"r²SCAN+rVV10": 1.08, "RPBE": 0.8, "PBEsol": 1.13}, "binding per atom, against lone adatoms": {"r²SCAN+rVV10": 0.16, "RPBE": 0.15, "PBEsol": 0.18}, "binding of the last atom, against a lone adatom": {"r²SCAN+rVV10": 0.2, "RPBE": 0.21, "PBEsol": 0.25}, "energy per atom over the bulk metal": {"r²SCAN+rVV10": -0.52, "RPBE": -0.33, "PBEsol": -0.47}, "binding per atom, against free atoms": {"r²SCAN+rVV10": 4.26, "RPBE": 3.49, "PBEsol": 4.28}, "binding against two clusters, of 3 and 2 atoms": {"r²SCAN+rVV10": 0.49, "RPBE": 0.46, "PBEsol": 0.45}}, "agreement_on_the_sign": {"heaped less flat, for the whole cluster (positive if flat is lower)": "all 3 methods agree", "binding per atom, against lone adatoms": "all 3 methods agree"}, "reacted_over_the_lowest_intact_in_r²SCAN+rVV10_eV": -4.3, "structures_in_r²SCAN+rVV10": {"surface_cell_ang": [[10.79, 0.0], [-5.39, 9.34]], "flat": {"shape": "planar", "raised_atoms": 0, "distances_between_neighbours_ang": [2.66, 2.67, 2.67, 2.69, 2.69, 2.82, 2.82], "each_atom's_nearest_in_the_slab_ang": ["O 1.81", "Ru 2.51, Ru 2.52, Ru 2.55", "O 1.82", "Ru 2.51, Ru 2.52, Ru 2.55", "O 1.82"], "heights_over_the_clean_slab's_highest_atom_but_H_ang": [1.08, 0.9, 1.02, 0.9, 1.02], "largest_move_of_a_slab_atom_but_H_ang": 0.34, "bader_charge_e": 5.46, "atoms'_Hirshfeld_moments_muB": [0.0, 0.0, 0.0, 0.0, 0.0], "moment_of_the_cell_muB": 0.0, "work_function_eV": 4.44, "binding_within_the_cluster_lifted_off_and_frozen_eV": 9.0, "binding_of_that_frozen_cluster_to_the_slab_eV": 12.31, "distance_to_its_periodic_image_ang": 5.4, "atoms_from_its_middle_ang": ["Al 0.92 -0.53 0.10", "Al 2.11 1.88 -0.08", "Al -1.89 -0.44 0.03", "Al -0.57 -2.76 -0.08", "Al -0.56 1.86 0.03"], "nearest_slab_atoms_ang": ["O 2.31 -1.33 -0.75", "O -3.42 -1.09 -0.72", "O -0.77 3.51 -0.72", "Ru -0.56 -4.31 -2.05", "Ru 3.45 2.64 -2.05", "Ru 0.81 2.68 -2.09", "Ru -1.92 -2.04 -2.09", "Ru 2.17 0.33 -2.11", "Ru 0.79 -2.04 -2.11", "Ru -0.55 0.32 -2.09", "Ru -2.00 2.65 -2.15", "Ru -3.29 0.41 -2.15", "O -0.45 -5.97 -0.93"]}, "heaped": {"shape": "three-dimensional", "raised_atoms": 1, "distances_between_neighbours_ang": [2.55, 2.55, 2.7, 2.7, 2.85, 2.85, 2.92], "each_atom's_nearest_in_the_slab_ang": ["O 1.83", "Ru 2.57, Ru 2.58, Ru 2.60", "O 1.81", "O 1.81", "O 3.96"], "heights_over_the_clean_slab's_highest_atom_but_H_ang": [0.94, 0.95, 0.99, 0.99, 2.97], "largest_move_of_a_slab_atom_but_H_ang": 0.31, "bader_charge_e": 4.51, "atoms'_Hirshfeld_moments_muB": [0.0, 0.0, 0.0, 0.0, 0.4], "moment_of_the_cell_muB": 0.8, "work_function_eV": 4.51, "binding_within_the_cluster_lifted_off_and_frozen_eV": 7.98, "binding_of_that_frozen_cluster_to_the_slab_eV": 12.26, "distance_to_its_periodic_image_ang": 5.2, "atoms_from_its_middle_ang": ["Al 1.14 -3.17 -0.43", "Al -0.29 -0.88 -0.42", "Al -1.75 1.57 -0.38", "Al 1.18 1.57 -0.38", "Al -0.28 0.91 1.60"], "nearest_slab_atoms_ang": ["O -3.16 0.72 -1.12", "O 2.59 0.71 -1.12", "O -0.23 -4.18 -1.11", "Ru 2.40 -2.48 -2.55", "Ru -0.32 -2.44 -2.46", "Ru -1.65 -0.17 -2.49", "Ru 2.45 2.26 -2.53", "Ru -3.01 2.26 -2.53", "Ru 1.09 -0.15 -2.49", "Ru -0.28 2.17 -2.47", "Ru 1.11 -4.87 -2.53"]}, "reacted": {"shape": "planar", "distances_between_neighbours_ang": [2.64, 2.65, 2.67, 2.67, 2.69, 2.83, 2.96], "each_atom's_nearest_in_the_slab_ang": ["O 1.87, O 1.89", "O 1.84", "O 1.89", "O 1.87", "O 1.84"], "heights_over_the_clean_slab's_highest_atom_but_H_ang": [0.97, 0.79, 0.78, 0.77, 0.78], "slab_bonds_parted": {"O–Ru": 6}, "largest_move_of_a_slab_atom_but_H_ang": 3.47, "bader_charge_e": 9.21, "atoms'_Hirshfeld_moments_muB": [0.0, 0.0, 0.0, 0.0, 0.0], "moment_of_the_cell_muB": 0.0, "work_function_eV": 4.27, "distance_to_its_periodic_image_ang": 5.3, "atoms_from_its_middle_ang": ["Al 0.76 0.39 0.15", "Al -0.56 2.88 -0.03", "Al -1.90 0.60 -0.04", "Al -0.47 -1.99 -0.05", "Al 2.17 -1.87 -0.03"], "nearest_slab_atoms_ang": ["O 0.83 -1.26 1.07", "O -0.55 1.38 1.04", "Ru -1.81 -2.67 -1.98", "Ru -0.43 4.39 -1.97", "Ru 0.95 -2.67 -2.02", "Ru -3.11 -0.30 -1.99", "Ru -1.78 2.06 -2.03", "Ru 3.64 -2.67 -1.87", "Ru 2.28 -0.26 -1.93", "Ru -0.42 -0.28 -2.00", "Ru 0.99 2.05 -1.88", "O 5.13 -1.82 -0.78", "O 2.47 2.93 -0.73"]}}, "lone_adatom": {"binding_against_the_free_atom_eV": {"r²SCAN+rVV10": 4.1, "RPBE": 3.34, "PBEsol": 4.1}, "in_r²SCAN+rVV10": {"each_atom's_nearest_in_the_slab_ang": ["O 1.81"], "heights_over_the_clean_slab's_highest_atom_but_H_ang": [0.88], "largest_move_of_a_slab_atom_but_H_ang": 0.29, "bader_charge_e": 1.29, "atoms'_Hirshfeld_moments_muB": [0.0], "moment_of_the_cell_muB": 0.0, "work_function_eV": 4.84}}, "free_atom's_unpaired_electrons": {"r²SCAN+rVV10": 1.0, "RPBE": 1.0, "PBEsol": 1.0}, "bulk_metal_cohesive_energy_eV": {"r²SCAN+rVV10": 3.74, "RPBE": 3.16, "PBEsol": 3.81}, "clean_slab_in_r²SCAN+rVV10": {"work_function_eV": 5.3}, "other_runs": "Those of the lone adatom, the clean slab and the other references are in this pair's record of two atoms, and each smaller cluster's in its own.", "notes_on_the_results": {"doubts": ["With 4 and 5 Al a learned potential gave a lower structure that came too near its periodic image, such as an endless chain, so a larger cell may hold a lower and longer shape.", "With 2, 3, 4 and 5 Al a reacted structure lies lower in r²SCAN+rVV10, so the intact ones that the energies use are only metastable.", "The clean slab is magnetic in r²SCAN+rVV10, which may be an artefact, and the energies there include whatever of that magnetism the metal quenches."]}, "run_times": ["relaxations with a learned potential, and not DFT, 5 runs (73 atoms): 1 to 31 s each on one shared H100.", "search for a cluster's structures on the learned potential PET-MAD-S v1.6.0 (73 atoms): 575 s on 8 vCPUs (Intel Xeon).", "search for a cluster's structures on the learned potential PET-OMat-S v1.0.0 (73 atoms): 283 s on 8 vCPUs (Intel Xeon).", "r²SCAN+rVV10 points of a first look at a cluster, in the DFT code, 10 runs (73 atoms): 65 to 172 s each on 8 vCPUs (AMD EPYC, AMD EPYC 9755, Intel Xeon).", "r²SCAN+rVV10 points of a first look at a cluster (first steps chosen on PET-OMat-S v1.0.0, corrected to them), in the DFT code, 5 runs (73 atoms): 88 to 286 s each on 8 vCPUs (AMD EPYC, AMD EPYC 9755, Intel Xeon).", "r²SCAN+rVV10 points of a first look at a cluster (first steps chosen on PET-MAD-S v1.6.0, corrected to them), in the DFT code, 8 runs (73 atoms): 83 to 242 s each on 8 vCPUs (AMD EPYC, Intel Xeon).", "r²SCAN+rVV10 points that relax a cluster (first steps chosen on PET-MAD-S v1.6.0, corrected to them), in the DFT code (73 atoms): 582 s on 8 vCPUs (Intel Xeon).", "r²SCAN+rVV10 points that relax a cluster (first steps chosen on PET-OMat-S v1.0.0, corrected to them), in the DFT code (73 atoms): 140 s on 8 vCPUs (Intel Xeon).", "r²SCAN+rVV10 points that relax a cluster, with the search for lower states (first steps chosen on PET-OMat-S v1.0.0, corrected to them), in the DFT code, 2 runs (73 atoms): 3,281 to 3,613 s each on 16 vCPUs (Intel Xeon).", "r²SCAN+rVV10 points that relax a cluster, with the search for lower states, in the DFT code, 2 runs (73 atoms): 2,695 to 4,167 s each on 16 vCPUs (AMD EPYC, Intel Xeon).", "RPBE points that relax a cluster, with the search for lower states (first steps chosen on PET-OMat-S v1.0.0, corrected to them), in the DFT code, 2 runs (73 atoms): 323 to 631 s each on 16 vCPUs (AMD EPYC, Intel Xeon).", "PBEsol points that relax a cluster, with the search for lower states (first steps chosen on PET-OMat-S v1.0.0, corrected to them), in the DFT code, 2 runs (73 atoms): 336 to 550 s each on 16 vCPUs (AMD EPYC, Intel Xeon).", "r²SCAN+rVV10 single points of a cluster lifted off its slab, with the search for lower states, in the DFT code, 2 runs (5 atoms): 269 to 380 s each on 8 vCPUs (AMD EPYC 9755, Intel Xeon)."]}